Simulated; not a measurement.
{"stack": "h-BN on monolayer MoS₂", "model": "The clean cell has 330 atoms and is 11.4 × 19.8 Å in the plane. It repeats 6 Å of monolayer MoS₂ and 10 Å of h-BN, with no vacuum. The periodic stack alternates unstrained monolayer MoS₂ with three layers of h-BN, which are turned to fit its cell and compressed by about 0.3%. No bond crosses the van der Waals gaps. Its atoms and its period were relaxed in r²SCAN+rVV10, from one relative shift of the layers.", "method": "Plane-wave PAW DFT, with waves that fade out about a cutoff of 510 eV and end at 561, the one k-point (¼, ¼, ¼) and 0.01 eV of Gaussian smearing. The meta-GGA r²SCAN and the screened hybrid HSE06 each relaxed all the atoms, at a fixed lattice. In this stack r²SCAN has rVV10 and HSE06 has D3(BJ), and the others have no dispersion. A layer's band edges are calculated apart, in the same functional on a k-mesh, and lined up by the potential at its inner atoms. They are the bulk material's, and lack a thin layer's confinement, though a monolayer's are those of the lone sheet. A crystal's have r²SCAN's shift from spin–orbit coupling, which nothing else has, and a glass's lie in the tails of its bands. The edges of MoS₂ are its lone monolayer's, over the whole zone and with r²SCAN's shift from spin–orbit coupling. The edges of h-BN are its own crystal's, with the stack's lattice, over the whole zone and with r²SCAN's shift from spin–orbit coupling.", "known_errors": "Against 36 measured valence offsets at insulators, HSE06 was 0.73 eV off on average (36% of their size), mostly too low. That missed our marks, but beat predicting no change between like cases. Against 21 measured barriers for electrons, counted from either edge of the channel, HSE06 was 0.62 eV off on average (19% of their size). That missed our marks, but beat predicting no change between like cases. Laboratories differ by over 1 eV on several of these pairs, and many samples have an interlayer that these stacks lack. G₀W₀'s edges aren't shown to be better than the hybrids'.", "band_offsets": [{"at": "interface 1, monolayer MoS₂ under h-BN", "from": "monolayer MoS₂", "into": "h-BN", "barrier for holes, eV": {"HSE06": 0.41, "HISS": 0.67, "TASK": 0.23, "r²SCAN": 0.11}, "barrier for electrons, eV": {"HSE06": 3.0, "HISS": 3.43, "TASK": 3.89, "r²SCAN": 2.89}}, {"at": "interface 2, monolayer MoS₂ over h-BN", "from": "monolayer MoS₂", "into": "h-BN", "barrier for holes, eV": {"HSE06": 0.4, "HISS": 0.66, "TASK": 0.23, "r²SCAN": 0.11}, "barrier for electrons, eV": {"HSE06": 3.01, "HISS": 3.44, "TASK": 3.89, "r²SCAN": 2.89}}], "layers": [{"material": "monolayer MoS₂", "heights_angstrom": [0.0, 6.2], "monolayer_gap_eV": {"HSE06": 2.12, "HISS": 2.14, "TASK": 1.76, "r²SCAN": 1.73}, "HSE06's slope of an electron's energy along z, eV/nm, by a fit that is drawn towards zero where the sites scatter": 0.0}, {"material": "h-BN", "heights_angstrom": [6.2, 16.3], "bulk_gap_eV": {"HSE06": 5.53, "HISS": 6.24, "TASK": 5.88, "r²SCAN": 4.73}, "the edges' shifts by G₀W₀ from HSE06, in the bulk crystal, eV": {"valence": -1.01, "conduction": 0.2}, "HSE06's slope of an electron's energy along z, eV/nm, by a fit that is drawn towards zero where the sites scatter": 0.01}], "this_cell's_own_gap_at_its_k_point_eV": {"HSE06": 2.12, "HISS": 2.21, "TASK": 1.7, "r²SCAN": 1.83}, "structure_in_HSE06": {"lattice_angstrom": [[11.438, 0.0, 0.0], [0.0, 19.812, 0.0], [0.0, 0.0, 16.348]], "symbols": ["Mo", "S", "S", "S", "S", "S", "S", "S", "S", "Mo", "S", "S", "Mo", "S", "S", "Mo", "S", "S", "S", "S", "S", "S", "Mo", "S", "S", "Mo", "S", "S", "Mo", "S", "S", "Mo", "S", "S", "Mo", "S", "S", "Mo", "S", "S", "Mo", "S", "S", "Mo", "S", "S", "Mo", "S", "S", "Mo", "S", "S", "Mo", "S", "S", "Mo", "S", "S", "Mo", "Mo", "Mo", "Mo", "S", "S", "Mo", "S", "S", "Mo", "S", "S", "Mo", "S", "S", "Mo", "Mo", "Mo", "S", "S", "B", "B", "N", "B", "N", "B", "B", "N", "N", "B", "N", "B", "B", "N", "N", "B", "B", "N", "B", "B", "N", "B", "N", "B", "B", "N", "N", "B", "N", "B", "B", "N", "N", "B", "N", "B", "B", "N", "N", "B", "N", "B", "B", "N", "N", "B", "N", "B", "B", "N", "N", "B", "B", "N", "B", "B", "N", "B", "N", "B", "B", "N", "N", "B", "N", "B", "B", "N", "N", "B", "N", "B", "B", "N", "N", "B", "N", "B", "B", "N", "N", "B", "N", "B", "B", "N", "N", "B", "N", "B", "B", "N", "N", "B", "N", "B", "B", "N", "N", "B", "N", "B", "B", "N", "N", "B", "B", "N", "N", "B", "N", "B", "N", "B", "B", "N", "N", "B", "N", "B", "B", "N", "N", "B", "N", "B", "B", "N", "N", "B", "N", "B", "B", "N", "N", "B", "N", "B", "B", "N", "N", "B", "N", "B", "B", "N", "N", "B", "N", "B", "B", "N", "N", "B", "N", "B", "B", "N", "N", "N", "B", "N", "N", "B", "N", "B", "N", "B", "B", "N", "N", "B", "N", "B", "B", "N", "N", "B", "N", "B", "B", "N", "N", "B", "N", "B", "B", "N", "N", "B", "N", "B", "B", "N", "N", "B", "N", "B", "B", "N", "N", "B", "N", "B", "B", "N", "N", "N", "B", "N", "N", "B", "N", "B", "N", "B", "B", "N", "N", "B", "N", "B", "B", "N", "N", "B", "N", "B", "B", "N", "N", "B", "N", "B", "B", "N", "N", "N", "B", "N", "N", "B", "N", "B", "N", "B", "B", "N", "N", "B", "B", "N"], "positions_angstrom": [[11.42, -0.15, 3.08], [1.74, 0.36, 4.61], [1.74, 0.36, 1.55], [0.86, 3.4, 4.61], [0.86, 3.4, 1.55], [11.42, 6.45, 4.61], [11.42, 6.45, 1.55], [4.82, 19.41, 4.61], [4.82, 19.41, 1.55], [2.18, 2.13, 3.08], [3.94, 2.64, 4.61], [3.94, 2.64, 1.55], [1.3, 5.18, 3.08], [3.06, 5.69, 4.61], [3.06, 5.69, 1.55], [0.42, 8.23, 3.08], [2.18, 8.74, 4.61], [2.18, 8.74, 1.55], [1.3, 11.79, 4.61], [1.3, 11.79, 1.55], [0.42, 14.83, 4.61], [0.42, 14.83, 1.55], [5.26, 1.37, 3.08], [7.02, 1.88, 4.61], [7.02, 1.88, 1.55], [4.38, 4.42, 3.08], [6.14, 4.93, 4.61], [6.14, 4.93, 1.55], [3.5, 7.47, 3.08], [5.26, 7.98, 4.61], [5.26, 7.98, 1.55], [2.62, 10.52, 3.08], [4.38, 11.02, 4.61], [4.38, 11.02, 1.55], [1.74, 13.56, 3.08], [3.5, 14.07, 4.61], [3.5, 14.07, 1.55], [0.86, 16.61, 3.08], [2.62, 17.12, 4.61], [2.62, 17.12, 1.55], [8.34, 0.61, 3.08], [10.1, 1.12, 4.61], [10.1, 1.12, 1.55], [7.46, 3.66, 3.08], [9.22, 4.16, 4.61], [9.22, 4.16, 1.55], [6.58, 6.71, 3.08], [8.34, 7.22, 4.61], [8.34, 7.22, 1.55], [5.7, 9.75, 3.08], [7.46, 10.26, 4.61], [7.46, 10.26, 1.55], [4.82, 12.8, 3.08], [6.58, 13.31, 4.61], [6.58, 13.31, 1.55], [3.94, 15.85, 3.08], [5.7, 16.36, 4.61], [5.7, 16.36, 1.55], [3.06, 18.9, 3.08], [10.54, 2.89, 3.08], [9.66, 5.94, 3.08], [8.78, 8.99, 3.08], [10.54, 9.5, 4.61], [10.54, 9.5, 1.55], [7.9, 12.04, 3.08], [9.66, 12.55, 4.61], [9.66, 12.55, 1.55], [7.02, 15.09, 3.08], [8.78, 15.6, 4.61], [8.78, 15.6, 1.55], [6.14, 18.14, 3.08], [7.9, 18.64, 4.61], [7.9, 18.64, 1.55], [10.98, 11.28, 3.08], [10.1, 14.33, 3.08], [9.22, 17.37, 3.08], [10.98, 17.88, 4.61], [10.98, 17.88, 1.55], [0.0, 1.14, 7.9], [0.0, 1.14, 14.61], [0.0, 1.14, 11.25], [2.45, 0.67, 7.9], [1.37, 1.61, 7.9], [1.36, 1.61, 11.25], [2.45, 0.67, 14.61], [1.37, 1.61, 14.6], [2.45, 0.67, 11.25], [1.64, 3.03, 7.92], [0.55, 3.97, 7.97], [0.55, 3.97, 11.25], [1.64, 3.03, 14.58], [0.55, 3.97, 14.54], [1.64, 3.03, 11.25], [0.82, 5.39, 7.97], [0.82, 5.39, 14.53], [0.82, 5.38, 11.25], [0.0, 7.74, 7.96], [0.0, 7.74, 14.54], [0.0, 7.74, 11.25], [4.91, 0.19, 7.91], [3.82, 1.14, 7.89], [3.82, 1.14, 11.25], [4.91, 0.19, 14.6], [3.82, 1.14, 14.62], [4.91, 0.2, 11.25], [4.09, 2.55, 7.89], [3.0, 3.5, 7.91], [3.0, 3.5, 11.25], [4.09, 2.55, 14.62], [3.0, 3.5, 14.6], [4.09, 2.55, 11.25], [3.27, 4.91, 7.91], [2.18, 5.86, 7.94], [2.18, 5.86, 11.25], [3.27, 4.91, 14.6], [2.18, 5.86, 14.57], [3.27, 4.91, 11.25], [2.45, 7.27, 7.92], [1.36, 8.21, 7.93], [1.36, 8.21, 11.25], [2.45, 7.27, 14.59], [1.36, 8.21, 14.58], [2.45, 7.27, 11.25], [1.64, 9.63, 7.9], [0.55, 10.57, 7.9], [0.55, 10.57, 11.25], [1.64, 9.63, 14.6], [0.55, 10.57, 14.61], [1.64, 9.63, 11.25], [0.82, 11.99, 7.9], [0.82, 11.99, 14.61], [0.82, 11.99, 11.25], [0.0, 14.35, 7.9], [0.0, 14.35, 14.61], [0.0, 14.35, 11.25], [7.36, 19.54, 7.9], [6.27, 0.67, 7.9], [6.27, 0.67, 11.25], [7.36, 19.54, 14.6], [6.27, 0.67, 14.61], [7.36, 19.54, 11.25], [6.54, 2.08, 7.9], [5.45, 3.03, 7.89], [5.45, 3.03, 11.25], [6.54, 2.08, 14.61], [5.45, 3.03, 14.62], [6.54, 2.08, 11.25], [5.72, 4.44, 7.9], [4.63, 5.38, 7.9], [4.63, 5.38, 11.25], [5.72, 4.44, 14.61], [4.63, 5.38, 14.61], [5.72, 4.44, 11.25], [4.91, 6.8, 7.89], [3.82, 7.74, 7.89], [3.82, 7.74, 11.25], [4.91, 6.8, 14.62], [3.82, 7.74, 14.62], [4.91, 6.8, 11.25], [4.09, 9.16, 7.88], [3.0, 10.1, 7.89], [3.0, 10.1, 11.25], [4.09, 9.16, 14.63], [3.0, 10.1, 14.62], [4.09, 9.16, 11.25], [3.27, 11.52, 7.91], [2.18, 12.46, 7.92], [2.18, 12.46, 11.25], [3.27, 11.52, 14.6], [2.18, 12.46, 14.59], [3.27, 11.52, 11.25], [2.46, 13.88, 7.95], [1.37, 14.82, 7.94], [1.36, 14.82, 11.25], [2.46, 13.88, 14.56], [1.37, 14.82, 14.57], [2.45, 13.88, 11.25], [1.64, 16.23, 7.94], [0.55, 17.18, 7.9], [0.55, 17.18, 11.25], [1.64, 16.23, 14.57], [0.55, 17.18, 14.6], [1.64, 16.23, 11.25], [0.82, 18.59, 7.9], [0.82, 18.59, 14.61], [0.82, 18.59, 11.25], [8.72, 0.2, 7.89], [8.72, 0.2, 11.25], [8.72, 0.2, 14.62], [8.99, 1.61, 7.91], [7.9, 2.56, 7.92], [7.9, 2.55, 11.25], [8.99, 1.61, 14.6], [7.9, 2.56, 14.59], [8.99, 1.61, 11.25], [8.18, 3.97, 7.95], [7.09, 4.91, 7.94], [7.08, 4.91, 11.25], [8.18, 3.97, 14.56], [7.09, 4.91, 14.57], [8.17, 3.97, 11.25], [7.36, 6.33, 7.94], [6.27, 7.27, 7.9], [6.27, 7.27, 11.25], [7.36, 6.33, 14.57], [6.27, 7.27, 14.6], [7.36, 6.33, 11.25], [6.54, 8.69, 7.9], [5.45, 9.63, 7.88], [5.45, 9.63, 11.25], [6.54, 8.69, 14.61], [5.45, 9.63, 14.63], [6.54, 8.69, 11.25], [5.72, 11.05, 7.9], [4.63, 11.99, 7.93], [4.63, 11.99, 11.25], [5.72, 11.05, 14.61], [4.63, 11.99, 14.58], [5.72, 11.04, 11.25], [4.91, 13.4, 7.97], [3.82, 14.35, 7.99], [3.82, 14.35, 11.25], [4.91, 13.4, 14.54], [3.82, 14.35, 14.52], [4.91, 13.4, 11.25], [4.09, 15.76, 7.99], [3.0, 16.71, 7.98], [3.0, 16.71, 11.25], [4.09, 15.76, 14.51], [3.0, 16.71, 14.53], [4.09, 15.76, 11.25], [3.27, 18.12, 7.95], [2.18, 19.06, 7.91], [2.18, 19.06, 11.25], [3.27, 18.12, 14.56], [2.18, 19.06, 14.6], [3.27, 18.12, 11.25], [11.17, 19.54, 7.88], [11.17, 19.54, 11.25], [11.17, 19.54, 14.63], [10.35, 2.08, 7.93], [10.35, 2.08, 11.25], [10.35, 2.08, 14.58], [10.63, 3.5, 7.97], [9.54, 4.44, 7.99], [9.54, 4.44, 11.25], [10.63, 3.5, 14.54], [9.54, 4.44, 14.52], [10.62, 3.5, 11.25], [9.81, 5.86, 7.99], [8.72, 6.8, 7.98], [8.72, 6.8, 11.25], [9.81, 5.86, 14.51], [8.72, 6.8, 14.53], [9.81, 5.86, 11.25], [8.99, 8.21, 7.95], [7.9, 9.16, 7.91], [7.9, 9.16, 11.25], [8.99, 8.21, 14.56], [7.9, 9.16, 14.6], [8.99, 8.21, 11.25], [8.17, 10.57, 7.9], [7.08, 11.52, 7.9], [7.08, 11.52, 11.25], [8.17, 10.57, 14.61], [7.08, 11.52, 14.6], [8.17, 10.57, 11.25], [7.36, 12.93, 7.92], [6.27, 13.88, 7.97], [6.27, 13.88, 11.25], [7.36, 12.93, 14.58], [6.27, 13.88, 14.54], [7.36, 12.93, 11.25], [6.54, 15.29, 7.97], [5.45, 16.23, 8.0], [5.45, 16.23, 11.25], [6.54, 15.29, 14.53], [5.45, 16.23, 14.51], [6.54, 15.29, 11.25], [5.72, 17.65, 7.96], [4.63, 18.59, 7.95], [4.63, 18.59, 11.25], [5.72, 17.65, 14.54], [4.63, 18.59, 14.56], [5.72, 17.65, 11.25], [11.17, 6.33, 8.0], [11.17, 6.33, 11.25], [11.17, 6.33, 14.51], [10.35, 8.69, 7.95], [10.35, 8.69, 11.25], [10.35, 8.69, 14.56], [10.62, 10.1, 7.91], [9.54, 11.04, 7.89], [9.54, 11.04, 11.25], [10.62, 10.1, 14.6], [9.54, 11.04, 14.62], [10.62, 10.1, 11.25], [9.81, 12.46, 7.89], [8.72, 13.4, 7.91], [8.72, 13.4, 11.25], [9.81, 12.46, 14.62], [8.72, 13.4, 14.6], [9.81, 12.46, 11.25], [8.99, 14.82, 7.91], [7.9, 15.76, 7.94], [7.9, 15.76, 11.25], [8.99, 14.82, 14.6], [7.9, 15.76, 14.57], [8.99, 14.82, 11.25], [8.17, 17.18, 7.92], [7.08, 18.12, 7.93], [7.08, 18.12, 11.25], [8.17, 17.18, 14.59], [7.08, 18.12, 14.58], [8.17, 17.18, 11.25], [11.17, 12.93, 7.89], [11.17, 12.93, 11.25], [11.17, 12.93, 14.62], [10.35, 15.29, 7.9], [10.35, 15.29, 11.25], [10.35, 15.29, 14.61], [10.63, 16.71, 7.89], [9.54, 17.65, 7.89], [9.54, 17.65, 11.25], [10.63, 16.71, 14.62], [9.53, 17.65, 14.62], [10.62, 16.71, 11.25], [9.81, 19.06, 7.88], [9.81, 19.06, 14.63], [9.81, 19.06, 11.25]]}, "run_times": ["r²SCAN relaxation (330 atoms): 127 s on 16 vCPUs (AMD EPYC).", "r²SCAN single point with a search for lower states in the DFT code (330 atoms): 428 s on 16 vCPUs (AMD EPYC).", "HSE06 relaxation (330 atoms): 251 s on 32 vCPUs (AMD EPYC).", "HSE06 single point with a search for lower states in the DFT code (330 atoms): 51 s on one H200.", "HISS single point with a search for lower states in the DFT code (330 atoms): 85 s on one H100.", "TASK single point with a search for lower states in the DFT code (330 atoms): 437 s on 16 vCPUs (AMD EPYC)."]}